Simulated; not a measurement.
{"material": "R-3m Ba₂NF(10-14) on I4₁/amd In₂S₃(001)", "family": "junctions of semiconductors and insulators", "design": {"substrate": "In2S3", "film": "Ba2NF", "fit": 1}, "method": "One abrupt interface between two stoichiometric slabs in vacuum, at 0 K, with the film strained to the substrate. The bulk runs that line the slabs up are on that build too, but HSE06's edges are from an earlier one, and keep the places that they have there against the middle of r²SCAN+rVV10's gap. Indices are on the axes of each space group's standard setting. Each crystal was relaxed beforehand in r²SCAN+rVV10 in VASP. The learned potential PET-MAD ranked its faces and endings, and with D3 chose the arrangement, and but for magnetic metals and some other magnets set the film's thinning and inner displacements and each slab's far face, which DFT at first holds as they are. On earlier builds of our DFT code (PAW, 480 eV, dipole correction), r²SCAN+rVV10 first relaxed up to 6 Å on each side of the interface, and the same atoms of each slab alone, for up to three pairs of endings. The reported pair is the one that then had the highest work of separation less the cost of its two cuts, which is the potential's less what the bare slabs gain in DFT. Our DFT code's own optimiser moved every atom of the film, in the joined cell and alone, and the substrate's outer layers in the joined cell. The bare substrate stayed as it was. In the joined cell and the film alone the film also started from the evenly strained crystal's heights, and the lower result counts. Band edges are those of the unstrained bulk crystals in HSE06, plus any spin–orbit shift, lined up by the atoms' potentials in each slab's middle, and followed to the interface along any field there. The spin–orbit shifts of In₂S₃ and Ba₂NF are from r²SCAN in VASP. For In₂S₃, VASP's first run ended with a residual of over 0.02 in its density, so the shifts are a second's, which left the kinetic energy's density unmixed.", "check_against_measurements": {"summary": "The valence offsets were compared with published measurements on 103 pairs, whatever face was measured, and the conduction offsets on 40, many of them derived from measured gaps. They were 0.91 and 0.93 eV off (root mean square). Half of the valence offsets were within 0.38 eV, but 19 missed by over 1 eV, and the worst by 3.9 eV. Sorted afterwards, those with a face that is said to be made neutral by a partly filled plane, or with a warning of a field, did no better than predicting no change, and those with a gap of over 6 eV were about 1.2 eV off. The work and the dipole are unchecked. About a fifth of the library was added after this comparison: most of its magnets, ordered alloys and semimetals, every crystal of over 24 atoms, and those with Pr, Nd or a noble gas.", "properties": {"valence offset": {"bar": "missed, with a mean error in a change of 0.92 eV, against a bar of 0.35 and 1.76 for predicting no change", "least_change_taken_as_resolved": "0.95 eV"}, "conduction offset": {"bar": "missed, with a mean error in a change of 0.70 eV, against a bar of 0.35 and 1.42 for predicting no change", "least_change_taken_as_resolved": "0.95 eV"}}}, "known_limit": "Our DFT code often warns that a k-mesh, which is shifted off Γ, lacks the crystal's symmetry. For 107 bulk crystals with that warning, the HSE06 gaps were within 0.1 eV of VASP's. Its effect on the slabs is untested.", "warnings": ["Only those faces of In₂S₃ that have small cells were tried, so it may have one of lower energy.", "Nothing tests how far the two crystals would react in time, or whether this interface could be grown. Other faces, endings or oxygen contents can give very different values."], "caution": "Some of these results are doubtful; see the notes after them.", "substrate": {"formula": "In2S3", "space_group": "I4_1/amd", "lattice_lengths_A": [7.643, 7.643, 32.488], "face": "(001)", "cells_in_the_ending": 1, "outer_planes_before_relaxing": "In₂S₄, In at 1.3 Å, In₂S₄ at 2.8 Å", "on_the_relaxed_bare_face": "each element's outermost atom lies at a depth of 0.0 Å for S and 0.5 Å for In", "hse06_gap_eV": 1.93, "r2scan_rvv10_gap_without_spin_orbit_coupling_eV": 1.46, "spin_orbit_coupling_included": true, "bare_ionisation_energy_eV": 6.72, "bare_electron_affinity_eV": 4.79}, "film": {"formula": "Ba2NF", "space_group": "R-3m", "lattice_lengths_A": [3.977, 3.977, 19.709], "face": "(10-14)", "cells_in_the_ending": 1, "outer_planes_before_relaxing": "Ba₂NF, Ba₂NF at 2.9 Å", "on_the_relaxed_bare_face": "each element's outermost atom lies at a depth of 0.0 Å for Ba, 0.5 Å for F and 0.5 Å for N", "note": "The lattice lengths are the unstrained crystal's, and the bare levels the strained film's.", "hse06_gap_eV": 1.84, "r2scan_rvv10_gap_without_spin_orbit_coupling_eV": 1.1, "spin_orbit_coupling_included": true, "bare_ionisation_energy_eV": 2.26, "bare_electron_affinity_eV": 0.42}, "fit": "2 cells of Ba₂NF(10-14) on 1 of In₂S₃(001), with [20-2-1] along [010], in 58.4 Å² and 124 atoms; the film is strained by −3.9% and −4.7% in the plane, and started at +4.3% along its normal", "values": {"valence_offset_eV": 0.38, "conduction_offset_eV": 0.29, "work_of_separation_J_per_m2": 1.2, "shortest_distance_across_A": 2.23, "interface_dipole_eV": -4.08, "alignment": "staggered (type II), with the lower conduction edge in In₂S₃ and the higher valence edge in Ba₂NF"}, "standard_errors": {}, "definitions": {"valence_offset_eV": "The film's valence edge less the substrate's.", "conduction_offset_eV": "The film's conduction edge less the substrate's.", "work_of_separation_J_per_m2": "The energy to part the interface into two relaxed slabs, with the film still strained.", "shortest_distance_across_A": "The shortest distance between an atom of the substrate and one of the film.", "interface_dipole_eV": "How far joining raises the film's levels against the substrate's, from where a common vacuum level puts them."}, "search": ["the learned potential PET-MAD, with D3's dispersion, relaxed 32 placings, and has a work of separation of 1.27 J/m² for this one", "In₂S₃ ends, before relaxing and in one cell of its face, in In₂S₄, In at 1.3 Å, In₂S₄ at 2.8 Å", "Ba₂NF ends, before relaxing and in one cell of its face, in Ba₂NF, Ba₂NF at 2.9 Å"], "other_endings": [], "bonding": "shortest distance across 2.23 Å (N–In, the film's atom first); contacts within 1.17 times their covalent radii and 0.7 Å of both atoms' shortest: N–In 3.4 per nm² at 2.23 Å, Ba–S 6.8 per nm² at 2.92–3.08 Å", "structure": {"cell_A": [[7.643, 0.0, 0.0], [0.0, 7.643, 0.0], [0.0, 0.0, 60.48]], "symbols": "S S In In S S In S S In In S S In S S In In S S S S In In S S In S S In In S S In S S In In S S S S In In S S In S S In In S S In S S In In S S Ba N F Ba Ba N F Ba Ba N F Ba Ba N F Ba Ba N F Ba Ba N F Ba Ba N F Ba Ba N F Ba Ba N F Ba Ba N F Ba Ba N F Ba Ba N F Ba Ba N F Ba Ba N F Ba Ba N F Ba Ba N F Ba", "substrate_atoms": 60, "positions_from_the_learned_potential_A": [[2.12, 3.82, 7.24], [5.52, 3.82, 7.24], [3.82, 5.73, 7.8], [3.82, 1.91, 7.8], [5.58, 7.64, 7.68], [2.06, 7.64, 7.68], [7.64, 3.82, 8.57], [3.82, 5.84, 10.33], [3.82, 1.8, 10.33], [5.81, 0.0, 10.22], [1.83, 7.64, 10.22], [0.0, 1.9, 10.22], [7.64, 5.74, 10.22], [3.82, 3.82, 11.71], [5.8, 0.0, 12.78], [1.84, 0.0, 12.78], [0.0, 1.76, 12.91], [0.0, 5.88, 12.91], [1.74, 3.82, 13.05], [5.9, 3.82, 13.05], [7.64, 2.08, 15.53], [7.64, 5.56, 15.53], [2.06, 3.82, 15.67], [5.58, 3.82, 15.67], [3.82, 5.66, 15.8], [3.82, 1.98, 15.8], [0.0, 0.0, 16.87], [1.96, 3.82, 18.32], [5.68, 3.82, 18.32], [3.82, 5.73, 18.35], [3.82, 1.91, 18.35], [5.68, 7.64, 18.38], [1.96, 7.64, 18.38], [0.0, 3.82, 19.83], [3.82, 5.8, 20.9], [3.82, 1.84, 20.9], [5.58, 0.0, 21.03], [2.06, 0.0, 21.03], [0.0, 1.74, 21.17], [0.0, 5.9, 21.17], [5.9, 7.64, 23.65], [1.74, 7.64, 23.65], [7.64, 2.06, 23.79], [7.64, 5.58, 23.79], [1.84, 3.82, 23.93], [5.8, 3.82, 23.93], [3.81, 0.0, 25.06], [0.01, 2.05, 26.47], [0.01, 5.59, 26.47], [1.96, 3.82, 26.44], [5.55, 3.82, 26.37], [3.74, 5.69, 26.66], [3.74, 1.95, 26.66], [0.18, 0.0, 27.79], [2.2, 3.82, 29.36], [5.78, 3.83, 28.9], [4.07, 5.64, 29.68], [4.08, 2.01, 29.68], [5.5, 0.0, 28.84], [1.84, 7.64, 29.6], [5.64, 5.69, 53.24], [7.29, 3.78, 52.75], [3.62, 3.78, 52.9], [1.55, 1.87, 52.82], [7.32, 3.79, 50.18], [1.54, 1.88, 50.22], [5.3, 1.88, 50.48], [3.36, 3.78, 49.93], [1.56, 5.66, 47.08], [3.32, 3.81, 47.23], [7.16, 3.82, 47.25], [5.18, 1.97, 46.93], [3.45, 3.75, 44.14], [5.2, 1.9, 44.28], [1.4, 1.91, 44.3], [7.06, 3.88, 43.98], [5.33, 5.66, 41.19], [7.08, 3.81, 41.34], [3.28, 3.82, 41.36], [1.3, 1.97, 41.04], [7.21, 3.75, 38.25], [1.32, 1.9, 38.39], [5.16, 1.91, 38.41], [3.18, 3.88, 38.09], [1.32, 5.74, 35.46], [3.16, 3.84, 35.26], [6.84, 3.83, 35.51], [4.97, 1.92, 34.76], [2.72, 3.83, 32.38], [4.58, 5.72, 31.87], [0.5, 5.73, 32.86], [6.63, 3.82, 31.63], [5.64, 1.87, 53.24], [7.29, 7.6, 52.75], [3.62, 7.6, 52.9], [1.55, 5.69, 52.82], [7.32, 7.61, 50.18], [1.54, 5.7, 50.22], [5.3, 5.7, 50.48], [3.36, 7.6, 49.93], [1.56, 1.84, 47.08], [3.32, 7.63, 47.23], [7.16, 7.64, 47.25], [5.18, 5.79, 46.93], [3.45, 7.57, 44.14], [5.2, 5.72, 44.28], [1.4, 5.73, 44.3], [7.06, 0.06, 43.98], [5.33, 1.84, 41.19], [7.08, 7.63, 41.34], [3.28, 7.64, 41.36], [1.3, 5.79, 41.04], [7.21, 7.57, 38.25], [1.32, 5.72, 38.39], [5.16, 5.73, 38.41], [3.18, 0.06, 38.09], [1.31, 1.92, 35.46], [3.17, 0.02, 35.27], [6.84, 0.01, 35.52], [4.97, 5.73, 34.76], [2.77, 0.01, 32.42], [4.58, 1.94, 31.87], [0.5, 1.91, 32.85], [6.62, 7.64, 31.56]], "relaxed_positions_A": [[2.12, 3.82, 7.24], [5.52, 3.82, 7.24], [3.82, 5.73, 7.8], [3.82, 1.91, 7.8], [5.58, 7.64, 7.68], [2.06, 7.64, 7.68], [7.64, 3.82, 8.57], [3.82, 5.84, 10.33], [3.82, 1.8, 10.33], [5.81, 0.0, 10.22], [1.83, 7.64, 10.22], [0.0, 1.9, 10.22], [7.64, 5.74, 10.22], [3.82, 3.82, 11.71], [5.8, 0.0, 12.78], [1.84, 0.0, 12.78], [0.0, 1.76, 12.91], [0.0, 5.88, 12.91], [1.74, 3.82, 13.05], [5.9, 3.82, 13.05], [7.64, 2.08, 15.53], [7.64, 5.56, 15.53], [2.06, 3.82, 15.67], [5.58, 3.82, 15.67], [3.82, 5.66, 15.8], [3.82, 1.98, 15.8], [0.0, 0.0, 16.87], [1.96, 3.82, 18.32], [5.68, 3.82, 18.32], [3.82, 5.73, 18.35], [3.82, 1.91, 18.35], [5.68, 7.64, 18.38], [1.96, 7.64, 18.38], [0.0, 3.82, 19.83], [3.82, 5.8, 20.9], [3.82, 1.84, 20.9], [5.58, 0.0, 21.03], [2.06, 0.0, 21.03], [0.0, 1.74, 21.17], [0.0, 5.9, 21.17], [5.9, 7.64, 23.65], [1.74, 7.64, 23.65], [7.64, 2.06, 23.79], [7.64, 5.58, 23.79], [1.84, 3.82, 23.93], [5.8, 3.82, 23.93], [3.81, 0.0, 25.06], [0.01, 2.04, 26.46], [0.01, 5.6, 26.46], [1.96, 3.82, 26.47], [5.58, 3.82, 26.41], [3.76, 5.68, 26.63], [3.76, 1.96, 26.63], [0.13, 0.0, 27.8], [2.14, 3.82, 29.26], [5.75, 3.82, 28.96], [3.98, 5.64, 29.68], [3.99, 2.01, 29.68], [5.47, 0.0, 28.85], [1.91, 7.64, 29.49], [5.79, 5.75, 53.35], [7.46, 3.84, 52.84], [3.79, 3.84, 52.88], [1.74, 1.93, 52.98], [7.51, 3.84, 50.32], [1.8, 1.93, 50.36], [5.51, 1.93, 50.69], [3.62, 3.84, 50.09], [1.71, 5.75, 47.43], [3.53, 3.84, 47.07], [7.43, 3.84, 46.92], [5.43, 1.93, 46.98], [3.46, 3.84, 44.48], [5.37, 1.93, 44.36], [1.47, 1.93, 44.65], [7.24, 3.84, 44.04], [5.21, 5.75, 41.56], [7.02, 3.84, 41.21], [3.37, 3.83, 40.71], [1.29, 1.91, 40.89], [6.84, 3.83, 38.52], [1.07, 1.92, 38.31], [4.99, 1.96, 37.61], [2.99, 3.83, 37.91], [0.87, 5.72, 35.44], [2.85, 3.83, 35.14], [6.57, 3.83, 34.68], [4.62, 1.9, 34.82], [2.46, 3.83, 32.32], [4.38, 5.72, 31.87], [0.39, 5.81, 32.76], [6.37, 3.83, 31.82], [5.79, 1.93, 53.34], [7.46, 7.66, 52.84], [3.79, 7.66, 52.88], [1.74, 5.75, 52.98], [7.51, 7.66, 50.32], [1.8, 5.75, 50.36], [5.51, 5.75, 50.69], [3.62, 7.66, 50.09], [1.71, 1.93, 47.43], [3.53, 7.66, 47.07], [7.42, 7.66, 46.94], [5.43, 5.75, 46.98], [3.46, 7.66, 44.48], [5.37, 5.75, 44.36], [1.47, 5.75, 44.65], [7.24, 0.02, 44.05], [5.21, 1.92, 41.56], [7.01, 7.66, 41.23], [3.37, 7.66, 40.72], [1.29, 5.76, 40.89], [6.83, 7.65, 38.41], [1.07, 5.74, 38.31], [4.99, 5.71, 37.61], [2.98, 0.01, 37.9], [0.87, 1.94, 35.44], [2.7, 0.01, 35.19], [6.55, 0.01, 35.54], [4.62, 5.75, 34.82], [2.52, 0.01, 32.4], [4.38, 1.93, 31.87], [0.39, 1.85, 32.76], [6.38, 7.65, 31.62]], "largest_force_eV_per_A": 0.027}, "notes_on_the_results": {"warnings": ["The slab of Ba₂NF carries a field, by which its levels are put 0.25 eV higher at the interface than in its middle. The values are less sure for that.", "In the joined cell, through much of the slab of Ba₂NF, some distances between neighbours have changed by about 0.7 Å beyond any strain, so it may no longer have the structure that is named.", "The film is thin, and has vacuum above it, so one under an electrode could keep more polarisation. Where the cell is wide enough, it may have lost its field by splitting into columns that are polarised in opposite directions, in a pattern that depends on the cell and can differ between the joined cell and the film alone. The comparison with measurements had nearly rigid films, and doesn't test a freed one."]}, "run_times": ["structure search with the learned potential PET-MAD and D3 (124 atoms): 196 s on 16 vCPUs (Intel Xeon).", "r²SCAN+rVV10 potentials and edges of a bulk crystal in our DFT code, 2 runs (4 to 40 atoms): 5 to 16 s each on 16 vCPUs (AMD EPYC).", "HSE06 band edges of a bulk crystal in our DFT code (40 atoms): 16 s on 60 vCPUs (AMD EPYC).", "HSE06 band edges of a bulk crystal in our DFT code (4 atoms): 5 s on 16 vCPUs (AMD EPYC).", "r²SCAN+rVV10 relaxation of a slab in our DFT code, 2 runs (60 to 124 atoms): 52 to 256 s each on 16 vCPUs (Intel Xeon).", "r²SCAN+rVV10 single point of a slab in our DFT code, 2 runs (60 to 124 atoms): 48 to 313 s each on 16 vCPUs (Intel Xeon).", "r²SCAN+rVV10 relaxation of a slab in our DFT code (64 atoms): 302 s on 16 vCPUs (Intel Xeon).", "r²SCAN+rVV10 single point of a slab in our DFT code (64 atoms): 362 s on 16 vCPUs (Intel Xeon).", "r²SCAN+rVV10 single point of a slab in our DFT code, 3 runs (124 atoms): 130 to 954 s each on 32 vCPUs (AMD EPYC, Intel Xeon).", "r²SCAN+rVV10 single point of a slab in our DFT code (60 atoms): 223 s on 16 vCPUs (Intel Xeon).", "r²SCAN+rVV10 single point of a slab in our DFT code, 3 runs (64 atoms): 93 to 400 s each on 8 vCPUs (AMD EPYC, Intel Xeon).", "potentials and band edges of a bulk crystal in our DFT code, in r²SCAN+rVV10, 2 runs (4 to 40 atoms): 4 to 29 s each on 16 vCPUs (AMD EPYC, Intel Xeon).", "r²SCAN+rVV10 relaxation of a slab in our DFT code, by its own optimiser, 2 runs (124 atoms): 128 to 233 s each on 32 vCPUs (AMD EPYC, Intel Xeon).", "r²SCAN+rVV10 relaxation of a slab in our DFT code, by its own optimiser, 2 runs (64 atoms): 88 to 426 s each on 16 vCPUs (Intel Xeon).", "HSE06 band edges of In₂S₃, at listed points and over the zone, in our DFT code (40 atoms): 47 s on 16 vCPUs (AMD EPYC).", "HSE06 band edges of Ba₂NF, at listed points and over the zone, in our DFT code (4 atoms): 12 s on 16 vCPUs (Intel Xeon)."]}